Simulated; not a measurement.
{"series": "Ordered monolayers: R–PO(OH)₂ → RPO₃* + H₂; bare Ta(110); 5.21 molecules per nm²", "what_changes": "the tail", "about": "These values are gathered from the members' own records, and the series may have further members that aren't given here. A pair of members is compared in the methods that have both. The methods disagree on it if two put it in opposite orders, each by more than any stated margin, and it's otherwise too close to tell if one is within that margin. Signs are counted likewise. A percentage is null where the mean size is within the margin. Agreement between methods doesn't show that they're right.", "quantities": [{"quantity": "the energy of the equation, per molecule, in eV", "methods_and_checks": ["Plane-wave PAW DFT in VASP 6.6.1, at 0 K with no vibrations. rev-vdW-DF2 relaxed the structures, and r²SCAN+rVV10, optB88-vdW and BEEF-vdW are single points on those. These calculations missed our marks against measured monolayers, as their changes of work function are off by 69 to 87%, mostly too negative, and their energies are unchecked. A second, harder search of 55 random layers found a packing over 0.1 eV lower for 3 of them, by up to 0.3 eV (16%). It moved their changes of work function, which depend strongly on the packing, by about 0.14 eV (12%) on average, and by up to 1.6 eV."], "members": [{"member": "R = butyl", "rev-vdW-DF2": -3.76, "r²SCAN+rVV10": -4.2, "optB88-vdW": -4.03, "BEEF-vdW": -3.19}, {"member": "R = phenyl", "rev-vdW-DF2": -3.88, "r²SCAN+rVV10": -4.34, "optB88-vdW": -4.15, "BEEF-vdW": -3.19}, {"member": "R = octyl", "rev-vdW-DF2": -4.11, "r²SCAN+rVV10": -4.53, "optB88-vdW": -4.52, "BEEF-vdW": -3.51}, {"member": "R = dodecyl", "rev-vdW-DF2": -4.46, "r²SCAN+rVV10": -4.89, "optB88-vdW": -5.01, "BEEF-vdW": -3.76}, {"member": "R = octadecyl", "rev-vdW-DF2": -5.0, "r²SCAN+rVV10": -5.43, "optB88-vdW": -5.76, "BEEF-vdW": -4.19}], "agreement": {"margin": 0.1, "all methods": {"on_each_member's_sign": {"agree": 5, "disagree": 0}, "on_each_pair's_order": {"agree": 9, "disagree": 0, "too_close_to_tell": 1}}, "r²SCAN+rVV10 against rev-vdW-DF2": {"on_each_member's_sign": {"agree": 5, "disagree": 0}, "on_each_pair's_order": {"agree": 10, "disagree": 0}, "mean_difference": -0.436, "mean_absolute_difference_as_percent_of_the_mean_size": 10.3, "mean_absolute_difference_in_changes_between_members_as_percent_of_their_mean_size": 2.9}, "optB88-vdW against rev-vdW-DF2": {"on_each_member's_sign": {"agree": 5, "disagree": 0}, "on_each_pair's_order": {"agree": 10, "disagree": 0}, "mean_difference": -0.452, "mean_absolute_difference_as_percent_of_the_mean_size": 10.7, "mean_absolute_difference_in_changes_between_members_as_percent_of_their_mean_size": 41.2}, "BEEF-vdW against rev-vdW-DF2": {"on_each_member's_sign": {"agree": 5, "disagree": 0}, "on_each_pair's_order": {"agree": 9, "disagree": 0, "too_close_to_tell": 1}, "mean_difference": 0.674, "mean_absolute_difference_as_percent_of_the_mean_size": 15.9, "mean_absolute_difference_in_changes_between_members_as_percent_of_their_mean_size": 19.0}}}, {"quantity": "the change of work function, in eV", "methods_and_checks": ["Plane-wave PAW DFT in VASP 6.6.1, at 0 K with no vibrations. rev-vdW-DF2 relaxed the structures, and r²SCAN+rVV10, optB88-vdW and BEEF-vdW are single points on those. These calculations missed our marks against measured monolayers, as their changes of work function are off by 69 to 87%, mostly too negative, and their energies are unchecked. A second, harder search of 55 random layers found a packing over 0.1 eV lower for 3 of them, by up to 0.3 eV (16%). It moved their changes of work function, which depend strongly on the packing, by about 0.14 eV (12%) on average, and by up to 1.6 eV."], "members": [{"member": "R = butyl", "rev-vdW-DF2": -2.93, "r²SCAN+rVV10": -3.14, "optB88-vdW": -2.87, "BEEF-vdW": -2.84}, {"member": "R = phenyl", "rev-vdW-DF2": -2.94, "r²SCAN+rVV10": -3.19, "optB88-vdW": -2.89, "BEEF-vdW": -2.87}, {"member": "R = octyl", "rev-vdW-DF2": -2.98, "r²SCAN+rVV10": -3.2, "optB88-vdW": -2.92, "BEEF-vdW": -2.88}, {"member": "R = dodecyl", "rev-vdW-DF2": -2.95, "r²SCAN+rVV10": -3.17, "optB88-vdW": -2.89, "BEEF-vdW": -2.85}, {"member": "R = octadecyl", "rev-vdW-DF2": -2.93, "r²SCAN+rVV10": -3.16, "optB88-vdW": -2.87, "BEEF-vdW": -2.84}], "agreement": {"margin": 0.3, "all methods": {"on_each_member's_sign": {"agree": 5, "disagree": 0}, "on_each_pair's_order": {"agree": 0, "disagree": 0, "too_close_to_tell": 10}}, "r²SCAN+rVV10 against rev-vdW-DF2": {"on_each_member's_sign": {"agree": 5, "disagree": 0}, "on_each_pair's_order": {"agree": 0, "disagree": 0, "too_close_to_tell": 10}, "mean_difference": -0.226, "mean_absolute_difference_as_percent_of_the_mean_size": 7.7, "mean_absolute_difference_in_changes_between_members_as_percent_of_their_mean_size": null}, "optB88-vdW against rev-vdW-DF2": {"on_each_member's_sign": {"agree": 5, "disagree": 0}, "on_each_pair's_order": {"agree": 0, "disagree": 0, "too_close_to_tell": 10}, "mean_difference": 0.058, "mean_absolute_difference_as_percent_of_the_mean_size": 2.0, "mean_absolute_difference_in_changes_between_members_as_percent_of_their_mean_size": null}, "BEEF-vdW against rev-vdW-DF2": {"on_each_member's_sign": {"agree": 5, "disagree": 0}, "on_each_pair's_order": {"agree": 0, "disagree": 0, "too_close_to_tell": 10}, "mean_difference": 0.09, "mean_absolute_difference_as_percent_of_the_mean_size": 3.1, "mean_absolute_difference_in_changes_between_members_as_percent_of_their_mean_size": null}}}]}